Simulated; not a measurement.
{"material": "amorphous Sb₁₃As₁₁Se₅₇.₈Te₁₈.₂", "family": "chalcogenide glasses", "design": {"Ge": 0, "As": 11, "Sb": 13, "Si": 0, "Ga": 0, "chalcogens": {"Se": 76, "Te": 24}}, "nominal_atomic_percent": {"Sb": 13, "As": 11, "Se": 57.76, "Te": 18.24}, "method": "One small cell of this glass. Two learned potentials were used, both NEPs fitted to r²SCAN-D3. The second is the first, fitted further with 1,739 structures of Sb with S, Se or Te. The second quenched this cell from the melt, at the density of its own larger glasses. The first's quench, which is also among the runs, only gave the glass's own record its density. r²SCAN-D3 in the DFT code relaxed the atoms without spin, with the volume held, and HSE06 was run on the result. A gap lies between a cell's highest filled and lowest empty levels at Γ. The gap without tail states leaves about four orbitals per hundred atoms out of each band. The formation energy is from the elements' crystals, with no correction. The quench is many orders of magnitude faster than any real melt's, and the glass has no hydrogen or pores, so a deposited film may be denser or lighter. This composition may crystallise or unmix when it is really melted. The potentials' structures are approximate, which can leave the gaps a little too narrow, and the second's haven't been compared with measurements. No glass with Sb and without Ge was compared with measurements.", "check_against_measurements": "None of these values has been checked against measurements.", "atoms_in_the_cell": {"As": 9, "Sb": 11, "Se": 47, "Te": 15}, "shows_crystalline_order": false, "formation_energy_ev_per_atom": -0.032, "r2scan_gap_ev": null, "r2scan_gap_without_tail_states_ev": 1.327, "hse06_gap_ev": null, "hse06_gap_without_tail_states_ev": 1.737, "relaxation": {"converged": true, "largest_force_left_ev_per_angstrom": 0.045}, "structure_from_the_learned_potential": {"cubic_cell_side_angstrom": 13.713, "positions_angstrom": {"As": [[4.462, 5.159, 6.731], [2.532, 13.053, 3.826], [10.981, 3.595, 3.107], [13.1, 5.975, 3.739], [11.278, 11.054, 5.552], [5.889, 3.309, 0.397], [13.258, 9.563, 12.995], [9.459, 6.955, 9.305], [4.572, 9.853, 8.082]], "Sb": [[9.46, 0.362, 7.044], [7.084, 11.892, 9.615], [13.139, 12.428, 1.74], [10.915, 12.415, 12.087], [13.571, 0.082, 6.665], [4.214, 6.312, 1.839], [10.542, 3.582, 8.984], [7.001, 2.63, 7.529], [7.88, 6.272, 5.37], [3.586, 13.466, 7.733], [9.495, 1.793, 0.27]], "Se": [[8.532, 7.074, 12.84], [4.472, 11.521, 9.856], [5.228, 0.73, 11.221], [1.868, 6.281, 0.618], [12.615, 0.205, 13.36], [8.308, 4.893, 9.669], [5.625, 3.495, 5.459], [13.601, 11.546, 5.174], [7.656, 7.066, 2.853], [9.338, 1.151, 9.543], [7.649, 10.474, 11.782], [9.143, 8.417, 6.283], [0.272, 6.909, 10.78], [11.145, 10.428, 0.087], [6.88, 10.782, 3.801], [13.243, 2.743, 8.207], [3.91, 6.463, 10.013], [11.668, 0.574, 3.588], [6.982, 9.96, 7.901], [11.138, 11.378, 7.993], [3.423, 3.417, 2.244], [13.398, 3.669, 3.127], [9.295, 2.883, 6.254], [3.411, 2.78, 8.914], [1.318, 0.494, 2.129], [10.989, 5.334, 4.776], [7.239, 3.875, 2.312], [7.764, 3.075, 12.564], [5.128, 12.833, 0.952], [1.18, 10.824, 0.454], [11.419, 6.044, 8.297], [8.038, 1.649, 2.492], [3.959, 11.312, 6.245], [4.572, 8.858, 0.978], [2.118, 1.03, 5.557], [13.568, 10.862, 10.904], [5.544, 7.234, 6.152], [11.616, 3.58, 11.457], [1.232, 12.794, 8.613], [6.848, 0.124, 6.786], [10.492, 7.166, 11.54], [5.451, 5.547, 13.411], [11.313, 8.627, 5.343], [5.142, 2.969, 10.469], [10.614, 4.963, 1.08], [2.559, 4.988, 5.214], [8.694, 13.139, 13.285]], "Te": [[1.912, 3.768, 0.289], [3.585, 0.494, 13.157], [4.949, 0.273, 3.185], [13.408, 2.027, 10.641], [12.399, 9.407, 9.131], [0.794, 6.086, 6.747], [8.495, 9.432, 2.462], [6.741, 8.163, 11.384], [1.545, 8.747, 3.554], [9.551, 12.989, 3.853], [4.309, 9.767, 3.305], [1.943, 4.808, 10.124], [11.92, 7.07, 1.58], [2.313, 8.399, 10.523], [1.598, 8.663, 6.287]]}}, "structure_relaxed_by_dft": {"cubic_cell_side_angstrom": 13.713, "positions_angstrom": {"As": [[5.114, 5.895, 6.991], [2.323, 12.904, 3.981], [10.558, 4.098, 2.491], [12.614, 6.189, 3.795], [11.287, 10.99, 5.897], [6.296, 3.324, 0.839], [12.694, 9.027, 13.079], [9.8, 6.583, 8.592], [4.903, 9.56, 7.875]], "Sb": [[9.207, 0.085, 7.177], [6.912, 11.98, 9.907], [12.906, 12.187, 1.772], [10.839, 12.208, 11.993], [13.618, 13.616, 6.903], [3.56, 5.943, 1.93], [11.217, 3.266, 9.049], [7.554, 2.727, 8.164], [8.052, 7.876, 5.536], [3.616, 13.133, 8.135], [9.907, 1.694, 0.376]], "Se": [[8.316, 7.068, 11.931], [4.358, 11.511, 10.09], [5.052, 0.815, 11.348], [1.772, 6.084, 0.117], [12.641, 13.583, 13.288], [9.084, 4.624, 9.84], [7.156, 4.997, 6.274], [13.641, 11.41, 5.458], [7.117, 6.594, 3.419], [9.194, 1.023, 9.672], [7.199, 10.734, 12.22], [8.605, 10.106, 4.248], [0.251, 6.912, 10.43], [10.709, 10.281, 13.71], [6.898, 10.474, 2.723], [0.6, 2.754, 8.494], [3.86, 6.742, 10.157], [11.779, 0.658, 3.48], [7.254, 10.039, 8.167], [11.199, 11.494, 8.288], [3.171, 3.343, 2.058], [12.972, 4.266, 2.429], [9.496, 2.557, 6.378], [4.29, 3.413, 9.044], [1.232, 0.114, 2.049], [10.562, 5.211, 4.638], [7.356, 3.275, 3.079], [8.292, 3.503, 13.13], [4.851, 12.974, 1.069], [0.737, 10.134, 0.556], [11.991, 5.734, 8.179], [8.002, 1.098, 2.254], [4.035, 11.234, 6.371], [4.421, 8.871, 0.901], [1.987, 0.916, 5.656], [13.375, 10.426, 11.082], [5.332, 8.153, 5.816], [12.219, 3.347, 11.53], [1.19, 12.55, 8.906], [6.628, 0.289, 7.055], [10.039, 8.045, 10.582], [5.693, 5.581, 0.279], [11.244, 8.651, 5.977], [5.584, 3.068, 10.983], [10.077, 5.879, 0.896], [3.93, 4.606, 5.344], [8.767, 13.262, 13.223]], "Te": [[2.183, 3.512, 13.385], [3.209, 0.399, 13.149], [4.703, 0.214, 3.39], [0.175, 1.549, 10.69], [12.427, 9.253, 8.931], [1.503, 5.182, 5.973], [6.985, 8.194, 1.426], [6.214, 8.476, 11.649], [1.228, 8.586, 3.519], [9.574, 13.314, 3.818], [3.543, 9.991, 3.003], [2.154, 4.824, 9.871], [11.288, 7.78, 2.095], [2.124, 8.579, 10.714], [1.612, 7.887, 6.204]]}}, "notes_on_the_results": {"why_null": "Values of r2scan_gap_ev and hse06_gap_ev that aren't known to be sound are left out."}, "run_times": ["the first learned potential's quench at 0.5 K/ps in LAMMPS, 4 melts to a run, 4 runs (400 atoms): 5,369 to 5,962 s each on 4 vCPUs (AMD EPYC).", "the second learned potential's quench at 0.5 K/ps in LAMMPS, 16 melts to a run: 4,657 s on 16 vCPUs (Intel Xeon).", "the second learned potential's quench of small cells in LAMMPS, 6 cells to a run: 161 s on 8 vCPUs (AMD EPYC).", "r²SCAN-D3 relaxation of the atoms in the DFT code, 6 cells to a run: 728 s on 16 vCPUs (AMD EPYC).", "HSE06 single point, 6 cells to a run: 197 s on 16 vCPUs (AMD EPYC).", "r²SCAN-D3 single point, 6 cells to a run: 77 s on 16 vCPUs (AMD EPYC)."]}